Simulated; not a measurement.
{"material": "C2/m AlWO₄(20-1) on Pnnm RuSb₂(010)", "family": "junctions of semiconductors and insulators", "design": {"substrate": "RuSb2", "film": "AlWO4", "fit": 1}, "method": "One abrupt interface between two stoichiometric slabs in vacuum, at 0 K, with the film strained to the substrate. Indices are on the axes of each space group's standard setting. Each crystal was relaxed beforehand in r²SCAN+rVV10 in VASP. The learned potential PET-MAD ranked its faces and endings, and with D3 chose the arrangement, and but for magnetic metals and some other magnets set the film's thinning and inner displacements and each slab's far face, which DFT holds as they are. r²SCAN+rVV10 in our DFT code (PAW, 480 eV, dipole correction) relaxed up to 6 Å on each side of the interface, and the same atoms of each slab alone, for up to three pairs of endings. The values are those of the pair with the highest work of separation less the cost of its two cuts, which is the potential's less what the bare slabs gain in DFT. Band edges are those of the unstrained bulk crystals in HSE06, plus any spin–orbit shift from r²SCAN in VASP, lined up by the atoms' potentials in each slab's middle, and followed to the interface along any field there.", "check_against_measurements": {"summary": "The valence offsets were compared with published measurements on 103 pairs, whatever face was measured, and the conduction offsets on 40, many of them derived from measured gaps. They were 0.91 and 0.93 eV off (root mean square). Half of the valence offsets were within 0.38 eV, but 19 missed by over 1 eV, and the worst by 3.9 eV. Sorted afterwards, those with a face that is said to be made neutral by a partly filled plane, or with a warning of a field, did no better than predicting no change, and those with a gap of over 6 eV were about 1.2 eV off. The work and the dipole are unchecked. About a fifth of the library was added after this comparison: most of its magnets, ordered alloys and semimetals, every crystal of over 24 atoms, and those with Pr, Nd or a noble gas.", "properties": {"valence offset": {"bar": "missed, with a mean error in a change of 0.92 eV, against a bar of 0.35 and 1.76 for predicting no change", "least_change_taken_as_resolved": "0.95 eV"}, "conduction offset": {"bar": "missed, with a mean error in a change of 0.70 eV, against a bar of 0.35 and 1.42 for predicting no change", "least_change_taken_as_resolved": "0.95 eV"}}}, "warnings": ["Nothing tests whether the two crystals would react, or whether this interface could be grown. Other faces, endings or oxygen contents can give very different values."], "caution": "Some of these results are doubtful; see the notes after them.", "substrate": {"formula": "RuSb2", "space_group": "Pnnm", "lattice_lengths_A": [5.96, 6.696, 3.201], "face": "(010)", "cells_in_the_ending": 1, "outer_planes_before_relaxing": "Sb, Ru at 0.9 Å, Sb at 1.9 Å", "hse06_gap_eV": 0.52, "r2scan_rvv10_gap_without_spin_orbit_coupling_eV": 0.17, "spin_orbit_coupling_included": true, "bare_ionisation_energy_eV": 5.35, "bare_electron_affinity_eV": 4.83}, "film": {"formula": "AlWO4", "space_group": "C2/m", "lattice_lengths_A": [9.084, 5.71, 4.547], "face": "(20-1)", "cells_in_the_ending": 1, "outer_planes_before_relaxing": "O₂, Al₂W₂O₄ at 1.5 Å, O₂ at 2.9 Å", "note": "The lattice lengths are the unstrained crystal's, and the bare levels the strained film's.", "hse06_gap_eV": 2.33, "r2scan_rvv10_gap_without_spin_orbit_coupling_eV": 1.41, "spin_orbit_coupling_included": true, "bare_ionisation_energy_eV": 7.37, "bare_electron_affinity_eV": 5.04}, "fit": "2 cells of AlWO₄(20-1) on 4 of RuSb₂(010), with [010] along [100], in 76.3 Å² and 252 atoms; the film is strained by +4.4% and +1.6% in the plane and −1.7% along its normal", "values": {"valence_offset_eV": -1.56, "conduction_offset_eV": 0.25, "work_of_separation_J_per_m2": 0.7, "shortest_distance_across_A": 2.03, "interface_dipole_eV": 0.46, "alignment": "straddling (type I), with the lower conduction edge in RuSb₂ and the higher valence edge in RuSb₂"}, "standard_errors": {}, "definitions": {"valence_offset_eV": "The film's valence edge less the substrate's.", "conduction_offset_eV": "The film's conduction edge less the substrate's.", "work_of_separation_J_per_m2": "The energy to part the interface into two relaxed slabs, with the film still strained.", "shortest_distance_across_A": "The shortest distance between an atom of the substrate and one of the film.", "interface_dipole_eV": "How far joining raises the film's levels against the substrate's, from where a common vacuum level puts them."}, "search": ["the learned potential PET-MAD, with D3's dispersion, relaxed 32 placings, and has a work of separation of 0.69 J/m² for this one", "RuSb₂ ends, before relaxing and in one cell of its face, in Sb, Ru at 0.9 Å, Sb at 1.9 Å", "AlWO₄ ends, before relaxing and in one cell of its face, in O₂, Al₂W₂O₄ at 1.5 Å, O₂ at 2.9 Å"], "other_endings": [], "bonding": "shortest distance across 2.03 Å (O–Sb, the film's atom first); contacts within 1.17 times their covalent radii and 0.7 Å of both atoms' shortest: O–Sb 2.6 per nm² at 2.03–2.10 Å, Al–Sb 1.3 per nm² at 2.89 Å", "structure": {"cell_A": [[0.0, 5.96, 0.0], [-12.805, 0.0, 0.0], [0.0, 0.0, 60.48]], "symbols": "Sb Ru Sb Sb Ru Sb Sb Ru Sb Sb Ru Sb Sb Ru Sb Sb Ru Sb Sb Ru Sb Sb Ru Sb Sb Ru Sb Sb Ru Sb Sb Ru Sb Sb Ru Sb Sb Ru Sb Sb Ru Sb Sb Ru Sb Sb Ru Sb Sb Ru Sb Sb Ru Sb Sb Ru Sb Sb Ru Sb Sb Ru Sb Sb Ru Sb Sb Ru Sb Sb Ru Sb Sb Ru Sb Sb Ru Sb Sb Ru Sb Sb Ru Sb O O Al O O W W O O Al O O O O Al O O W W O O Al O O O O Al O O W W O O Al O O O O Al O O W W O O Al O O O O Al O O W W O O Al O O O O Al O O W W O O Al O O O O Al O O W W O O Al O O O O Al O O W W O O Al O O O O Al O O W W O O Al O O O O Al O O W W O O Al O O O O Al O O W W O O Al O O O O Al O O W W O O Al O O O O Al O O W W O O Al O O O O Al O O W W O O Al O O", "substrate_atoms": 84, "positions_from_the_learned_potential_A": [[-8.0, 4.1, 7.28], [-9.6, 5.88, 8.41], [-8.0, 1.88, 9.19], [-9.61, 4.86, 10.72], [-8.01, 2.97, 11.63], [-9.6, 1.08, 12.58], [-8.0, 4.06, 14.04], [-9.6, 0.0, 14.98], [-8.0, 1.9, 15.93], [-9.6, 4.87, 17.39], [-8.0, 2.98, 18.33], [-9.6, 1.08, 19.28], [-8.0, 4.06, 20.73], [-9.6, 0.0, 21.68], [-8.0, 1.9, 22.63], [-9.6, 4.87, 24.08], [-8.01, 2.99, 25.05], [-9.59, 1.09, 25.94], [-8.03, 4.04, 27.5], [-9.57, 0.09, 28.28], [-8.03, 1.9, 29.46], [-4.8, 4.1, 7.28], [-6.4, 5.88, 8.41], [-4.8, 1.88, 9.19], [-6.4, 4.86, 10.72], [-4.8, 2.97, 11.63], [-6.4, 1.08, 12.58], [-4.8, 4.06, 14.04], [-6.4, 0.0, 14.98], [-4.8, 1.9, 15.93], [-6.4, 4.87, 17.39], [-4.8, 2.98, 18.33], [-6.4, 1.08, 19.28], [-4.8, 4.06, 20.73], [-6.4, 0.0, 21.68], [-4.8, 1.9, 22.63], [-6.4, 4.87, 24.08], [-4.8, 3.0, 25.05], [-6.43, 1.09, 25.93], [-4.8, 4.26, 27.39], [-6.56, 0.09, 28.26], [-4.8, 1.86, 28.89], [-1.6, 4.1, 7.28], [-3.2, 5.88, 8.41], [-1.6, 1.88, 9.19], [-3.2, 4.86, 10.72], [-1.6, 2.97, 11.63], [-3.2, 1.08, 12.58], [-1.6, 4.06, 14.04], [-3.2, 0.0, 14.98], [-1.6, 1.9, 15.93], [-3.2, 4.87, 17.39], [-1.6, 2.98, 18.33], [-3.2, 1.08, 19.28], [-1.6, 4.06, 20.73], [-3.2, 0.0, 21.68], [-1.6, 1.9, 22.63], [-3.2, 4.87, 24.08], [-1.6, 2.99, 25.04], [-3.17, 1.1, 25.93], [-1.57, 4.03, 27.5], [-3.04, 0.09, 28.27], [-1.57, 1.91, 29.47], [-11.21, 4.1, 7.28], [-12.8, 5.88, 8.41], [-11.2, 1.88, 9.19], [-0.0, 4.86, 10.72], [-11.21, 2.97, 11.63], [0.0, 1.08, 12.58], [-11.2, 4.06, 14.04], [0.0, 0.0, 14.98], [-11.2, 1.9, 15.93], [0.0, 4.87, 17.39], [-11.2, 2.98, 18.33], [0.0, 1.08, 19.28], [-11.2, 4.06, 20.73], [0.0, 0.0, 21.68], [-11.2, 1.9, 22.63], [0.0, 4.87, 24.08], [-11.21, 2.99, 25.06], [-0.01, 1.09, 25.95], [-11.2, 4.21, 27.39], [-0.04, 0.09, 28.29], [-11.2, 1.92, 29.08], [-11.18, 2.19, 53.2], [-11.27, 5.17, 52.94], [-1.61, 5.17, 51.73], [-0.42, 3.64, 51.92], [-0.43, 0.74, 51.92], [-11.24, 3.58, 51.88], [-11.25, 0.79, 51.87], [-2.84, 3.7, 51.91], [-2.84, 0.68, 51.91], [-1.67, 2.2, 51.55], [-11.2, 5.18, 50.54], [-11.26, 2.2, 50.44], [-1.59, 5.17, 49.97], [-1.64, 2.2, 49.78], [-4.77, 2.2, 48.65], [-3.54, 0.65, 48.57], [-3.54, 3.74, 48.57], [-1.62, 0.56, 48.5], [-1.62, 3.83, 48.5], [-12.5, 3.72, 48.56], [-12.5, 0.67, 48.56], [-11.27, 2.2, 48.45], [-1.6, 2.19, 47.27], [-1.64, 5.18, 47.06], [-4.78, 2.19, 46.77], [-11.24, 2.2, 46.56], [-1.57, 2.2, 45.42], [-0.32, 0.67, 45.31], [-0.33, 3.73, 45.31], [-11.22, 0.56, 45.31], [-11.22, 3.82, 45.3], [-2.91, 0.74, 45.3], [-2.9, 3.64, 45.3], [-1.66, 5.18, 45.19], [-11.2, 2.19, 44.05], [-11.24, 5.18, 43.84], [-1.57, 2.19, 43.55], [-1.63, 5.18, 43.34], [-4.77, 5.18, 42.2], [-3.51, 3.65, 42.09], [-3.53, 0.75, 42.09], [-1.61, 3.54, 42.09], [-1.61, 0.84, 42.08], [-12.51, 0.74, 42.08], [-12.5, 3.64, 42.08], [-11.26, 5.18, 41.97], [-1.59, 5.17, 40.83], [-1.64, 2.2, 40.62], [-4.77, 5.17, 40.33], [-11.23, 5.18, 40.12], [-1.56, 5.18, 38.98], [-0.31, 3.65, 38.88], [-0.32, 0.75, 38.87], [-11.21, 3.54, 38.87], [-11.21, 0.84, 38.86], [-2.9, 3.72, 38.86], [-2.89, 0.66, 38.86], [-1.65, 2.2, 38.75], [-4.79, 2.19, 37.61], [-11.24, 2.2, 37.4], [-1.56, 5.17, 37.12], [-1.63, 2.2, 36.9], [-4.76, 2.2, 35.74], [-3.51, 0.67, 35.63], [-3.51, 3.73, 35.64], [-1.6, 0.57, 35.66], [-1.6, 3.82, 35.67], [-12.49, 3.73, 35.62], [-12.49, 0.66, 35.62], [-11.25, 2.2, 35.5], [-1.57, 2.2, 34.37], [-1.63, 5.17, 34.21], [-4.76, 2.21, 33.83], [-11.23, 2.2, 33.62], [-1.55, 2.2, 32.56], [-0.37, 0.65, 32.29], [-0.37, 3.74, 32.27], [-11.2, 0.52, 32.37], [-11.2, 3.86, 32.35], [-2.83, 0.74, 32.3], [-2.83, 3.66, 32.29], [-1.65, 5.17, 32.44], [-4.77, 5.18, 31.24], [-11.23, 5.2, 30.9], [-4.78, 5.17, 53.2], [-4.87, 2.19, 52.94], [-8.02, 2.19, 51.73], [-6.83, 0.66, 51.92], [-6.83, 3.72, 51.92], [-4.84, 0.6, 51.88], [-4.84, 3.77, 51.87], [-9.24, 0.72, 51.91], [-9.24, 3.66, 51.91], [-8.08, 5.18, 51.55], [-4.8, 2.2, 50.54], [-4.85, 5.18, 50.44], [-7.99, 2.19, 49.97], [-8.04, 5.18, 49.78], [-11.17, 5.18, 48.65], [-9.94, 3.63, 48.57], [-9.94, 0.76, 48.57], [-8.02, 3.54, 48.5], [-8.02, 0.85, 48.5], [-6.1, 0.74, 48.56], [-6.1, 3.65, 48.56], [-4.86, 5.18, 48.45], [-8.0, 5.17, 47.27], [-8.05, 2.2, 47.06], [-11.18, 5.17, 46.77], [-4.84, 5.18, 46.56], [-7.97, 5.18, 45.42], [-6.72, 3.65, 45.31], [-6.73, 0.75, 45.31], [-4.82, 3.54, 45.31], [-4.81, 0.84, 45.3], [-9.31, 3.72, 45.3], [-9.3, 0.66, 45.3], [-8.06, 2.2, 45.19], [-4.79, 5.17, 44.05], [-4.84, 2.2, 43.84], [-7.97, 5.17, 43.55], [-8.04, 2.2, 43.34], [-11.17, 2.2, 42.2], [-9.92, 0.67, 42.09], [-9.93, 3.73, 42.09], [-8.02, 0.56, 42.09], [-8.01, 3.82, 42.08], [-6.1, 3.72, 42.08], [-6.1, 0.66, 42.08], [-4.86, 2.2, 41.97], [-7.99, 2.19, 40.83], [-8.04, 5.18, 40.62], [-11.17, 2.19, 40.33], [-4.83, 2.2, 40.12], [-7.96, 2.2, 38.98], [-6.71, 0.67, 38.88], [-6.72, 3.73, 38.87], [-4.81, 0.56, 38.87], [-4.81, 3.82, 38.86], [-9.3, 0.74, 38.86], [-9.29, 3.64, 38.86], [-8.06, 5.18, 38.75], [-11.19, 5.17, 37.61], [-4.84, 5.18, 37.4], [-7.97, 2.19, 37.12], [-8.03, 5.18, 36.9], [-11.16, 5.17, 35.76], [-9.92, 3.64, 35.63], [-9.92, 0.75, 35.62], [-8.0, 3.54, 35.66], [-8.01, 0.85, 35.66], [-6.09, 0.75, 35.62], [-6.09, 3.64, 35.63], [-4.85, 5.18, 35.54], [-7.98, 5.17, 34.41], [-8.04, 2.2, 34.18], [-11.18, 5.16, 33.84], [-4.82, 5.17, 33.68], [-7.97, 5.18, 32.63], [-6.77, 3.68, 32.31], [-6.76, 0.72, 32.32], [-4.8, 3.59, 32.37], [-4.81, 0.81, 32.39], [-9.24, 3.76, 32.28], [-9.24, 0.63, 32.3], [-8.05, 2.21, 32.36], [-11.18, 2.18, 31.12], [-4.82, 2.2, 30.92]], "relaxed_positions_A": [[-8.0, 4.1, 7.28], [-9.6, 5.88, 8.41], [-8.0, 1.88, 9.19], [-9.61, 4.86, 10.72], [-8.01, 2.97, 11.63], [-9.6, 1.08, 12.58], [-8.0, 4.06, 14.04], [-9.6, 0.0, 14.98], [-8.0, 1.9, 15.93], [-9.6, 4.87, 17.39], [-8.0, 2.98, 18.33], [-9.6, 1.08, 19.28], [-8.0, 4.06, 20.73], [-9.6, 0.0, 21.68], [-8.0, 1.9, 22.63], [-9.6, 4.87, 24.08], [-8.03, 2.99, 25.04], [-9.59, 1.1, 25.95], [-8.05, 4.07, 27.45], [-9.65, 0.11, 28.3], [-8.06, 1.95, 29.43], [-4.8, 4.1, 7.28], [-6.4, 5.88, 8.41], [-4.8, 1.88, 9.19], [-6.4, 4.86, 10.72], [-4.8, 2.97, 11.63], [-6.4, 1.08, 12.58], [-4.8, 4.06, 14.04], [-6.4, 0.0, 14.98], [-4.8, 1.9, 15.93], [-6.4, 4.87, 17.39], [-4.8, 2.98, 18.33], [-6.4, 1.08, 19.28], [-4.8, 4.06, 20.73], [-6.4, 0.0, 21.68], [-4.8, 1.9, 22.63], [-6.4, 4.87, 24.08], [-4.8, 3.01, 25.08], [-6.44, 1.11, 25.94], [-4.8, 4.34, 27.46], [-6.71, 0.11, 28.26], [-4.8, 1.78, 28.79], [-1.6, 4.1, 7.28], [-3.2, 5.88, 8.41], [-1.6, 1.88, 9.19], [-3.2, 4.86, 10.72], [-1.6, 2.97, 11.63], [-3.2, 1.08, 12.58], [-1.6, 4.06, 14.04], [-3.2, 0.0, 14.98], [-1.6, 1.9, 15.93], [-3.2, 4.87, 17.39], [-1.6, 2.98, 18.33], [-3.2, 1.08, 19.28], [-1.6, 4.06, 20.73], [-3.2, 0.0, 21.68], [-1.6, 1.9, 22.63], [-3.2, 4.87, 24.08], [-1.58, 2.99, 25.03], [-3.16, 1.11, 25.94], [-1.55, 4.06, 27.45], [-2.89, 0.11, 28.26], [-1.55, 1.96, 29.45], [-11.21, 4.1, 7.28], [-12.8, 5.88, 8.41], [-11.2, 1.88, 9.19], [-0.0, 4.86, 10.72], [-11.21, 2.97, 11.63], [0.0, 1.08, 12.58], [-11.2, 4.06, 14.04], [0.0, 0.0, 14.98], [-11.2, 1.9, 15.93], [0.0, 4.87, 17.39], [-11.2, 2.98, 18.33], [0.0, 1.08, 19.28], [-11.2, 4.06, 20.73], [0.0, 0.0, 21.68], [-11.2, 1.9, 22.63], [0.0, 4.87, 24.08], [-11.2, 2.98, 25.06], [-0.01, 1.1, 25.95], [-11.21, 4.24, 27.35], [0.04, 0.11, 28.29], [-11.21, 1.98, 29.05], [-11.18, 2.21, 53.15], [-11.27, 5.19, 52.89], [-1.62, 5.19, 51.67], [-0.43, 3.66, 51.86], [-0.43, 0.76, 51.86], [-11.25, 3.6, 51.83], [-11.25, 0.81, 51.81], [-2.84, 3.72, 51.85], [-2.84, 0.7, 51.85], [-1.68, 2.21, 51.5], [-11.2, 5.2, 50.48], [-11.26, 2.21, 50.38], [-1.59, 5.19, 49.91], [-1.64, 2.21, 49.72], [-4.77, 2.21, 48.6], [-3.54, 0.67, 48.51], [-3.54, 3.76, 48.51], [-1.62, 0.58, 48.45], [-1.62, 3.84, 48.44], [-12.5, 3.74, 48.5], [-12.5, 0.69, 48.5], [-11.27, 2.21, 48.39], [-1.6, 2.21, 47.21], [-1.65, 5.2, 47.0], [-4.78, 2.21, 46.72], [-11.24, 2.22, 46.5], [-1.57, 2.21, 45.36], [-0.32, 0.68, 45.26], [-0.33, 3.75, 45.25], [-11.22, 0.58, 45.25], [-11.22, 3.84, 45.25], [-2.91, 0.76, 45.24], [-2.9, 3.66, 45.25], [-1.66, 5.19, 45.14], [-11.2, 2.21, 43.99], [-11.25, 5.2, 43.78], [-1.57, 2.21, 43.5], [-1.64, 5.2, 43.28], [-4.77, 5.19, 42.14], [-3.52, 3.66, 42.04], [-3.53, 0.77, 42.03], [-1.61, 3.56, 42.03], [-1.61, 0.86, 42.03], [-12.51, 0.76, 42.02], [-12.5, 3.66, 42.03], [-11.26, 5.19, 41.92], [-1.59, 5.19, 40.77], [-1.64, 2.22, 40.56], [-4.77, 5.19, 40.28], [-11.24, 5.2, 40.07], [-1.56, 5.19, 38.92], [-0.31, 3.66, 38.82], [-0.32, 0.77, 38.81], [-11.22, 3.56, 38.81], [-11.21, 0.86, 38.81], [-2.9, 3.74, 38.8], [-2.89, 0.68, 38.81], [-1.65, 2.21, 38.7], [-4.79, 2.21, 37.55], [-11.24, 2.22, 37.34], [-1.57, 5.19, 37.06], [-1.63, 2.22, 36.85], [-4.76, 2.21, 35.68], [-3.52, 0.7, 35.59], [-3.52, 3.73, 35.59], [-1.6, 0.59, 35.61], [-1.6, 3.84, 35.61], [-12.49, 3.74, 35.57], [-12.5, 0.69, 35.57], [-11.24, 2.22, 35.43], [-1.58, 2.22, 34.33], [-1.65, 5.19, 34.17], [-4.77, 2.23, 33.77], [-11.22, 2.22, 33.56], [-1.54, 2.22, 32.5], [-0.38, 0.67, 32.25], [-0.38, 3.77, 32.24], [-11.2, 0.53, 32.31], [-11.2, 3.92, 32.29], [-2.84, 0.75, 32.27], [-2.84, 3.68, 32.25], [-1.63, 5.2, 32.4], [-4.78, 5.2, 31.17], [-11.21, 5.21, 30.78], [-4.78, 5.19, 53.15], [-4.87, 2.21, 52.89], [-8.02, 2.21, 51.67], [-6.83, 0.68, 51.86], [-6.83, 3.74, 51.86], [-4.84, 0.62, 51.83], [-4.85, 3.79, 51.81], [-9.25, 0.74, 51.85], [-9.25, 3.68, 51.85], [-8.08, 5.19, 51.5], [-4.8, 2.22, 50.48], [-4.86, 5.19, 50.38], [-7.99, 2.21, 49.91], [-8.05, 5.19, 49.72], [-11.18, 5.19, 48.6], [-9.94, 3.65, 48.51], [-9.94, 0.78, 48.51], [-8.02, 3.56, 48.45], [-8.02, 0.86, 48.44], [-6.1, 0.76, 48.5], [-6.1, 3.67, 48.5], [-4.87, 5.19, 48.39], [-8.0, 5.19, 47.21], [-8.05, 2.22, 47.0], [-11.18, 5.19, 46.72], [-4.84, 5.2, 46.5], [-7.97, 5.19, 45.36], [-6.72, 3.66, 45.26], [-6.73, 0.77, 45.25], [-4.82, 3.56, 45.25], [-4.81, 0.86, 45.25], [-9.31, 3.74, 45.24], [-9.3, 0.68, 45.25], [-8.06, 2.21, 45.14], [-4.8, 5.19, 43.99], [-4.84, 2.22, 43.78], [-7.98, 5.19, 43.5], [-8.04, 2.22, 43.28], [-11.17, 2.21, 42.14], [-9.92, 0.68, 42.04], [-9.93, 3.75, 42.03], [-8.02, 0.58, 42.03], [-8.01, 3.84, 42.03], [-6.11, 3.74, 42.02], [-6.1, 0.68, 42.03], [-4.86, 2.21, 41.92], [-7.99, 2.21, 40.77], [-8.04, 5.2, 40.56], [-11.17, 2.21, 40.28], [-4.83, 2.22, 40.07], [-7.97, 2.21, 38.92], [-6.71, 0.68, 38.82], [-6.73, 3.75, 38.81], [-4.81, 0.58, 38.81], [-4.81, 3.84, 38.81], [-9.3, 0.76, 38.8], [-9.3, 3.66, 38.81], [-8.06, 5.19, 38.7], [-11.19, 5.19, 37.55], [-4.84, 5.2, 37.34], [-7.97, 2.21, 37.06], [-8.03, 5.2, 36.85], [-11.16, 5.19, 35.69], [-9.92, 3.67, 35.58], [-9.92, 0.76, 35.58], [-8.0, 3.56, 35.61], [-8.0, 0.86, 35.61], [-6.09, 0.76, 35.57], [-6.09, 3.67, 35.58], [-4.84, 5.19, 35.48], [-7.98, 5.19, 34.37], [-8.03, 2.22, 34.13], [-11.18, 5.19, 33.81], [-4.81, 5.18, 33.62], [-7.98, 5.2, 32.58], [-6.75, 3.7, 32.27], [-6.75, 0.73, 32.28], [-4.8, 3.6, 32.3], [-4.81, 0.83, 32.33], [-9.22, 3.79, 32.24], [-9.22, 0.65, 32.26], [-8.07, 2.23, 32.31], [-11.19, 2.22, 31.06], [-4.82, 2.19, 30.85]], "largest_force_eV_per_A": 0.036}, "notes_on_the_results": {"warnings": ["Alone, the slab of AlWO₄ has states deep in its gap, as a face that isn't fully reconstructed does. Its bare levels, the dipole and the work may therefore be far from a real surface's."]}, "run_times": ["structure search with the learned potential PET-MAD and D3 (252 atoms): 548 s on 16 vCPUs (Intel Xeon).", "r²SCAN+rVV10 potentials and edges of a bulk crystal in our DFT code, 2 runs (6 to 12 atoms): 5 to 7 s each on 16 vCPUs (AMD EPYC, Intel Xeon).", "HSE06 band edges of a bulk crystal in our DFT code, 2 runs (6 to 12 atoms): 13 to 38 s each on 16 vCPUs (AMD EPYC, Intel Xeon).", "r²SCAN+rVV10 relaxation of a slab in our DFT code, 3 runs (84 to 252 atoms): 134 to 2,276 s each on 16 vCPUs (AMD EPYC).", "r²SCAN+rVV10 single point of a slab in our DFT code, 3 runs (84 to 252 atoms): 80 to 424 s each on 16 vCPUs (AMD EPYC)."]}